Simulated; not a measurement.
{"material": "amorphous Si₆₉Y₃₁ oxynitride with 29% N", "family": "silicate, aluminate and oxynitride glasses", "design": {"Al": 0, "Mg": 0, "Sr": 0, "La": 0, "Y": 31, "Sc": 0, "Ta": 0, "Ti": 0, "nitrogen": 29}, "nominal_atomic_percent": {"Si": 26.42, "Y": 11.87, "O": 43.81, "N": 17.89}, "method": "One small cell of this glass, which a learned potential quenched from the melt. r²SCAN in the DFT code relaxed the atoms without spin, in a cell whose volume the potential had set, and HSE06 was run on the result. A gap lies between a cell's highest filled and lowest empty levels at Γ, so tail and defect states count. The formation energy is from the elements' crystals and O₂ and N₂ molecules, with no correction. The quench is many orders of magnitude faster than any real melt's, and the glass has no hydrogen or pores, so a deposited film may be denser or lighter. This composition may crystallise, unmix or lose nitrogen when it is really melted.", "check_against_measurements": "None of these values has been checked against measurements.", "atoms_in_the_cell": {"N": 14, "O": 36, "Si": 21, "Y": 10}, "shows_crystalline_order": false, "formation_energy_ev_per_atom": -2.626, "r2scan_gap_ev": 3.813, "hse06_gap_ev": 4.734, "relaxation": {"converged": true, "steps": 9, "energy_change_ev": -0.245, "largest_force_left_ev_per_angstrom": 0.052}, "structure_from_the_learned_potential": {"cubic_cell_side_angstrom": 10.195, "positions_angstrom": {"N": [[9.387, 0.305, 0.385], [8.725, 9.436, 6.113], [3.702, 0.155, 6.061], [3.239, 5.585, 7.983], [3.242, 3.899, 0.32], [7.958, 6.584, 6.607], [6.144, 8.626, 6.777], [8.763, 1.789, 5.203], [7.384, 4.252, 5.127], [6.236, 0.727, 5.228], [5.657, 3.627, 1.987], [1.06, 0.781, 5.438], [8.487, 8.444, 8.676], [4.574, 3.235, 8.147]], "O": [[0.237, 0.181, 8.021], [3.42, 2.398, 2.642], [3.439, 5.116, 2.795], [8.846, 7.705, 1.211], [0.02, 5.88, 0.548], [5.421, 0.687, 7.98], [1.327, 8.742, 6.233], [2.888, 1.25, 9.502], [3.301, 6.418, 5.304], [3.315, 8.033, 1.611], [7.177, 1.523, 2.096], [3.272, 8.42, 8.66], [0.912, 2.377, 0.826], [6.195, 6.501, 1.826], [8.159, 3.718, 1.012], [7.967, 9.653, 3.565], [5.24, 9.909, 1.894], [7.192, 2.549, 7.395], [9.514, 5.715, 3.119], [1.384, 3.18, 8.668], [9.152, 4.008, 7.087], [2.625, 9.088, 3.866], [5.39, 5.521, 6.557], [0.663, 3.292, 4.347], [0.515, 5.984, 6.055], [7.763, 6.112, 9.78], [9.853, 6.018, 8.426], [5.861, 8.051, 9.966], [1.681, 10.042, 1.507], [5.263, 5.545, 9.657], [6.457, 2.149, 9.846], [6.325, 6.463, 4.307], [0.459, 8.168, 9.599], [3.068, 3.891, 5.767], [0.95, 7.573, 2.603], [10.171, 1.146, 2.939]], "Si": [[4.06, 4.519, 9.105], [6.773, 5.725, 5.671], [9.373, 5.64, 6.863], [3.741, 5.23, 6.368], [5.375, 10.131, 6.448], [9.173, 7.091, 9.691], [2.343, 9.784, 5.324], [9.941, 6.7, 1.94], [5.89, 2.229, 8.311], [7.795, 8.317, 7.064], [7.85, 0.27, 4.948], [2.2, 2.624, 9.996], [0.093, 1.827, 4.406], [8.065, 3.087, 6.117], [0.104, 9.93, 6.454], [9.715, 9.536, 9.254], [6.321, 6.548, 0.238], [3.94, 3.778, 1.944], [0.374, 0.906, 1.402], [6.834, 2.759, 1.116], [2.075, 8.714, 2.356]], "Y": [[1.65, 7.209, 7.886], [5.242, 1.352, 3.263], [7.465, 9.578, 1.53], [9.659, 3.984, 9.608], [7.422, 4.942, 2.948], [2.791, 2.119, 7.127], [3.972, 9.651, 0.091], [4.934, 7.312, 8.057], [4.483, 6.996, 3.272], [1.562, 5.126, 4.27]]}}, "structure_relaxed_by_dft": {"cubic_cell_side_angstrom": 10.195, "positions_angstrom": {"N": [[9.395, 0.28, 0.386], [8.733, 9.453, 6.113], [3.73, 0.128, 5.907], [3.235, 5.624, 8.014], [3.227, 3.932, 0.344], [7.949, 6.592, 6.58], [6.146, 8.685, 6.805], [8.78, 1.8, 5.174], [7.303, 4.207, 5.159], [6.292, 0.728, 5.174], [5.638, 3.577, 1.941], [1.051, 0.76, 5.394], [8.498, 8.439, 8.648], [4.662, 3.34, 8.206]], "O": [[0.27, 0.142, 8.024], [3.366, 2.474, 2.68], [3.483, 5.165, 2.817], [8.792, 7.695, 1.179], [10.157, 5.858, 0.53], [5.23, 0.861, 7.789], [1.349, 8.746, 6.241], [2.989, 1.284, 9.564], [3.322, 6.415, 5.345], [3.251, 7.973, 1.594], [7.177, 1.534, 2.123], [3.286, 8.479, 8.627], [0.943, 2.359, 0.82], [6.214, 6.493, 1.868], [8.13, 3.655, 0.885], [8.064, 9.619, 3.555], [5.215, 9.888, 1.969], [7.261, 2.502, 7.436], [9.443, 5.673, 3.082], [1.441, 3.15, 8.661], [9.16, 4.027, 7.049], [2.559, 8.997, 3.838], [5.394, 5.558, 6.616], [0.658, 3.323, 4.325], [0.518, 6.012, 6.047], [7.714, 6.129, 9.76], [9.842, 6.032, 8.405], [5.877, 8.102, 10.031], [1.677, 10.01, 1.498], [5.217, 5.631, 9.726], [6.413, 1.972, 9.855], [6.304, 6.428, 4.326], [0.457, 8.143, 9.626], [3.129, 3.869, 5.814], [0.872, 7.537, 2.582], [10.183, 1.171, 2.924]], "Si": [[4.05, 4.589, 9.153], [6.748, 5.706, 5.696], [9.368, 5.665, 6.844], [3.76, 5.228, 6.42], [5.39, 10.15, 6.351], [9.147, 7.077, 9.677], [2.328, 9.759, 5.275], [9.85, 6.679, 1.925], [5.918, 2.256, 8.322], [7.796, 8.331, 7.046], [7.893, 0.265, 4.916], [2.229, 2.635, 10.008], [0.113, 1.85, 4.399], [8.07, 3.065, 6.115], [0.122, 9.924, 6.446], [9.725, 9.513, 9.251], [6.316, 6.59, 0.283], [3.931, 3.808, 1.956], [0.379, 0.903, 1.395], [6.818, 2.704, 1.073], [2.008, 8.651, 2.331]], "Y": [[1.662, 7.228, 7.899], [5.212, 1.414, 3.269], [7.442, 9.61, 1.566], [9.682, 3.959, 9.563], [7.377, 4.869, 2.967], [3.038, 2.037, 7.214], [3.936, 9.625, 0.19], [4.967, 7.36, 8.1], [4.501, 7.048, 3.309], [1.619, 5.116, 4.316]]}}, "run_times": ["a learned potential's quench at 7 K/ps in LAMMPS, 4 melts to a run, 4 runs (397 to 402 atoms): 4,576 to 4,614 s each on 4 vCPUs (AMD EPYC).", "a learned potential's quench of 6 small cells in LAMMPS (81 atoms): 184 s on 4 vCPUs (AMD EPYC).", "r²SCAN relaxation, 6 runs (81 atoms): 26 to 45 s each on 16 vCPUs (AMD EPYC, Intel Xeon).", "r²SCAN single point, 6 runs (81 atoms): 5 to 21 s each on 16 vCPUs (AMD EPYC, Intel Xeon).", "HSE06 single point, 6 runs (81 atoms): 13 to 42 s each on 16 vCPUs (AMD EPYC, Intel Xeon)."]}